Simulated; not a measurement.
{"material": "P6/mmm ThIr₅(0001) on Pnma Sr₂Ge(100)", "family": "metals on semiconductors and insulators", "design": {"substrate": "Sr2Ge", "film": "ThIr5", "fit": 1}, "method": "One abrupt interface between two stoichiometric slabs in vacuum, at 0 K, with the film strained to the substrate. Indices are on the axes of each space group's standard setting. Each crystal was relaxed beforehand in r²SCAN+rVV10 in VASP. The learned potential PET-MAD ranked its faces and endings, and with D3 chose the arrangement, and but for magnetic metals and some other magnets set the film's thinning and inner displacements and each slab's far face, which DFT holds as they are. r²SCAN+rVV10 in our DFT code (PAW, 480 eV, dipole correction) relaxed up to 6 Å on each side of the interface, and the same atoms of each slab alone, for up to three pairs of endings. The values are those of the pair with the highest work of separation less the cost of its two cuts, which is the potential's less what the bare slabs gain in DFT. Band edges are those of the unstrained bulk crystals in HSE06, plus any spin–orbit shift from r²SCAN in VASP, lined up by the atoms' potentials in each slab's middle, and followed to the interface along any field there.", "check_against_measurements": {"summary": "The barriers were compared with published measurements on 249 pairs, whatever face was measured and with a pair's two barriers related by its measured gap, and were 0.45 eV off for electrons and 0.53 for holes (root mean square), with the largest misses on wide gaps. Their differences between two substrates under one metal beat predicting none, though for electrons only narrowly without the gaps of over 5 eV, but those between two metals on one substrate didn't: they were 0.44 eV off against 0.38, though 70% of those measured at 0.2 eV or more had the right sign. The works were compared with those of 62 pairs, mostly from liquid drops on ceramics or glass and then raised by 28% (the median by which the solid metals' calculated surface energies exceed their liquids' measured surface tensions), and were 0.76 J/m² too high on average, most of all on nitrides, SiC and diamond, and their differences were worse than predicting none (1.04 against 0.54 J/m²). The dipole is unchecked. Where two metals' barriers were calculated to differ by 0.65 eV or more, the measured difference was typically a third of that, so a ranking of metals is the calculation's, and may not hold in real contacts. The 25 electron barriers that were calculated at 0.6 eV or less, with 1.5 eV or more for holes, were 0.5 eV too low on average. About a fifth of the library was added after this comparison: most of its magnets, ordered alloys and semimetals, every crystal of over 24 atoms, and those with Pr, Nd or a noble gas. Eleven electron barriers with those metals, seven of them Cr's, were then 0.77 eV off, or 0.43 without Cr on BN, which was 2.2 eV too low. Three more were stopped unfinished.", "properties": {"electron barrier": {"bar": "missed, with an error in a change of substrate of 0.63 eV, against a bar of 0.40 and 1.31 for predicting no change", "least_change_taken_as_resolved": "0.65 eV"}, "hole barrier": {"bar": "missed, with an error in a change of substrate of 0.80 eV, against a bar of 0.40 and 1.71 for predicting no change", "least_change_taken_as_resolved": "0.8 eV"}}, "failed": {"a barrier's change between two metals on one substrate": "an error of 0.44 eV, against a bar of 0.40 and 0.38 for predicting no change", "work of separation": "an error in a change of 1.04 J/m², against a bar of 0.45 and 0.54 for predicting no change"}}, "known_limit": "Against measurements of liquid metals on crystals with a gap, this method's works of separation did worse than predicting no change. They are those of ideal, clean faces, and can be many times the measured ones, above all on diamond, SiC and nitrides.", "warnings": ["Nothing tests how far the two crystals would react in time, or whether this interface could be grown. Other faces, endings or oxygen contents can give very different values."], "caution": "Some of these results are doubtful; see the notes after them.", "substrate": {"formula": "Sr2Ge", "space_group": "Pnma", "lattice_lengths_A": [8.11, 5.14, 9.569], "face": "(100)", "cells_in_the_ending": 1, "outer_planes_before_relaxing": "Sr, Sr at 1.1 Å, Ge₂ at 1.9 Å, Sr at 2.7 Å", "on_the_relaxed_bare_face": "each element's outermost atom lies at a depth of 0.0 Å for Sr and 1.3 Å for Ge", "hse06_gap_eV": 0.78, "r2scan_rvv10_gap_without_spin_orbit_coupling_eV": 0.64, "spin_orbit_coupling_included": true, "bare_ionisation_energy_eV": 2.41, "bare_electron_affinity_eV": 1.63}, "film": {"formula": "ThIr5", "space_group": "P6/mmm", "lattice_lengths_A": [5.281, 5.281, 4.333], "face": "(0001)", "cells_in_the_ending": 1, "outer_planes_before_relaxing": "Ir₃, ThIr₂ at 2.2 Å", "on_the_relaxed_bare_face": "each element's outermost atom lies at a depth of 0.0 Å for Ir and 1.9 Å for Th", "note": "The lattice lengths are the unstrained crystal's, and the bare levels the strained film's.", "bare_work_function_eV": 5.44}, "fit": "2 cells of ThIr₅(0001) on 1 of Sr₂Ge(100), with [11-20] along [010], in 49.2 Å² and 72 atoms; the film is strained by +4.6% and −2.7% in the plane and −0.5% along its normal", "values": {"electron_barrier_eV": 0.48, "hole_barrier_eV": 0.31, "work_of_separation_J_per_m2": 3.48, "shortest_distance_across_A": 2.57, "interface_dipole_eV": 3.33}, "standard_errors": {}, "definitions": {"electron_barrier_eV": "The substrate's conduction edge less the Fermi level.", "hole_barrier_eV": "The Fermi level less the substrate's valence edge.", "work_of_separation_J_per_m2": "The energy to part the interface into two relaxed slabs, with the film still strained.", "shortest_distance_across_A": "The shortest distance between an atom of the substrate and one of the film.", "interface_dipole_eV": "How far joining raises the film's levels against the substrate's, from where a common vacuum level puts them."}, "search": ["the learned potential PET-MAD, with D3's dispersion, relaxed 32 placings of 2 pairs of endings, and has a work of separation of 3.56 J/m² for this one", "Sr₂Ge ends, before relaxing and in one cell of its face, in Sr, Sr at 1.1 Å, Ge₂ at 1.9 Å, Sr at 2.7 Å", "ThIr₅ ends, before relaxing and in one cell of its face, in Ir₃, ThIr₂ at 2.2 Å"], "other_endings": ["in the same DFT with ThIr₅ ending in ThIr₂, Ir₃ at 2.2 Å, which ranks 1.57 J/m² behind: electron barrier −0.05 eV, hole barrier 0.84 eV, dipole +3.10 eV and work of separation 1.94 J/m², with a bare work function of 4.68 eV for ThIr₅ and Ir–Ge nearest across (its joined cell's furthest atom, of Sr, moved 1.27 Å; less sure, for charge in r²SCAN's own bands, a negative barrier, a rearranged joined cell and a slab that may have changed form)"], "bonding": "shortest distance across 2.57 Å (Ir–Ge, the film's atom first); contacts within 1.17 times their covalent radii and 0.7 Å of both atoms' shortest: Ir–Ge 12.2 per nm² at 2.57–2.79 Å, Ir–Sr 24.4 per nm² at 2.97–3.08 Å, Th–Sr 4.1 per nm² at 3.64–3.74 Å", "structure": {"cell_A": [[5.14, 0.0, 0.0], [0.0, 9.569, 0.0], [0.0, 0.0, 48.0]], "symbols": "Sr Sr Ge Ge Sr Sr Sr Sr Ge Ge Sr Sr Sr Sr Ge Ge Sr Sr Sr Sr Ge Ge Sr Sr Sr Sr Ge Ge Sr Sr Sr Sr Ge Ge Sr Sr Th Ir Ir Ir Ir Ir Th Ir Ir Ir Ir Ir Th Ir Ir Ir Ir Ir Th Ir Ir Ir Ir Ir Th Ir Ir Ir Ir Ir Th Ir Ir Ir Ir Ir", "substrate_atoms": 36, "positions_from_the_learned_potential_A": [[1.29, 7.73, 6.5], [1.28, 3.78, 6.98], [3.86, 5.86, 7.73], [1.29, 0.98, 8.2], [3.86, 9.0, 8.86], [3.86, 3.12, 9.83], [1.29, 6.47, 10.19], [1.28, 0.75, 11.36], [3.86, 8.6, 12.06], [1.29, 3.81, 12.12], [3.86, 5.54, 12.88], [3.86, 1.68, 13.97], [1.29, 7.89, 14.27], [1.29, 4.03, 15.35], [3.86, 5.76, 16.11], [1.29, 0.97, 16.17], [3.86, 8.82, 16.94], [3.86, 3.11, 18.02], [1.29, 6.46, 18.32], [1.29, 0.75, 19.4], [3.86, 8.6, 20.17], [1.29, 3.81, 20.23], [3.86, 5.54, 20.99], [3.86, 1.68, 22.08], [1.29, 7.89, 22.38], [1.29, 4.03, 23.46], [3.86, 5.76, 24.23], [1.29, 0.97, 24.28], [3.85, 8.62, 25.21], [3.87, 2.78, 25.57], [3.82, 5.67, 27.63], [1.27, 0.81, 27.68], [3.84, 8.8, 28.59], [1.25, 3.93, 28.61], [1.26, 7.19, 29.19], [3.83, 2.4, 29.33], [1.26, 7.22, 41.08], [1.21, 4.46, 41.5], [3.78, 5.2, 41.5], [4.96, 4.62, 39.23], [3.95, 7.24, 39.4], [2.4, 5.07, 39.23], [1.28, 7.22, 36.91], [1.28, 3.94, 37.17], [3.85, 5.75, 37.17], [4.99, 4.63, 35.02], [3.98, 7.24, 34.89], [2.42, 5.05, 35.04], [1.27, 7.22, 32.97], [1.27, 4.14, 32.81], [3.81, 5.55, 32.8], [5.1, 4.83, 30.66], [3.84, 7.21, 30.8], [2.55, 4.85, 30.64], [3.83, 2.44, 41.08], [3.78, 9.25, 41.5], [1.21, 0.41, 41.5], [2.39, 9.41, 39.23], [1.38, 2.45, 39.4], [4.97, 0.28, 39.23], [3.85, 2.44, 36.91], [3.85, 8.73, 37.17], [1.28, 0.96, 37.17], [2.42, 9.42, 35.04], [1.42, 2.45, 34.89], [4.99, 0.27, 35.03], [3.86, 2.44, 33.0], [3.82, 8.92, 32.81], [1.27, 0.76, 32.81], [2.52, 0.01, 30.66], [1.27, 2.43, 30.82], [5.14, 0.02, 30.67]], "relaxed_positions_A": [[1.29, 7.73, 6.5], [1.28, 3.78, 6.98], [3.86, 5.86, 7.73], [1.29, 0.98, 8.2], [3.86, 9.0, 8.86], [3.86, 3.12, 9.83], [1.29, 6.47, 10.19], [1.28, 0.75, 11.36], [3.86, 8.6, 12.06], [1.29, 3.81, 12.12], [3.86, 5.54, 12.88], [3.86, 1.68, 13.97], [1.29, 7.89, 14.27], [1.29, 4.03, 15.35], [3.86, 5.76, 16.11], [1.29, 0.97, 16.17], [3.86, 8.82, 16.94], [3.86, 3.11, 18.02], [1.29, 6.46, 18.32], [1.29, 0.75, 19.4], [3.86, 8.6, 20.17], [1.29, 3.81, 20.23], [3.86, 5.54, 20.99], [3.86, 1.68, 22.08], [1.29, 7.89, 22.38], [1.29, 4.03, 23.46], [3.86, 5.76, 24.23], [1.29, 0.97, 24.28], [3.85, 8.62, 25.28], [3.86, 2.76, 25.58], [3.82, 5.64, 27.64], [1.27, 0.83, 27.68], [3.83, 8.8, 28.62], [1.25, 3.91, 28.71], [1.26, 7.17, 29.27], [3.83, 2.37, 29.4], [1.26, 7.24, 41.17], [1.21, 4.48, 41.59], [3.78, 5.22, 41.59], [4.97, 4.64, 39.32], [3.95, 7.26, 39.49], [2.4, 5.09, 39.32], [1.29, 7.24, 37.0], [1.28, 3.96, 37.26], [3.85, 5.76, 37.26], [5.08, 4.8, 35.11], [3.86, 7.24, 34.97], [2.51, 4.92, 35.11], [1.26, 7.22, 33.0], [1.26, 4.15, 32.9], [3.82, 5.55, 32.89], [5.09, 4.82, 30.73], [3.84, 7.2, 30.9], [2.56, 4.83, 30.73], [3.83, 2.46, 41.17], [3.78, 9.27, 41.59], [1.21, 0.43, 41.59], [2.4, 9.43, 39.32], [1.38, 2.47, 39.49], [4.97, 0.3, 39.32], [3.86, 2.46, 37.0], [3.85, 8.75, 37.26], [1.28, 0.98, 37.26], [2.5, 9.57, 35.12], [1.29, 2.45, 34.97], [5.08, 0.14, 35.12], [3.84, 2.45, 33.04], [3.82, 8.96, 32.9], [1.26, 0.74, 32.89], [2.52, -0.01, 30.72], [1.26, 2.41, 30.91], [5.14, -0.0, 30.73]], "largest_force_eV_per_A": 0.079}, "notes_on_the_results": {"warnings": ["The joined cell has rearranged, moving an atom of Sr in Sr₂Ge by 3.0 Å, and another search could end elsewhere."]}, "run_times": ["structure search with the learned potential PET-MAD and D3 (72 atoms): 270 s on 16 vCPUs (AMD EPYC).", "r²SCAN+rVV10 potentials and edges of a bulk crystal in our DFT code (12 atoms): 7 s on 16 vCPUs (AMD EPYC).", "HSE06 band edges of a bulk crystal in our DFT code (12 atoms): 15 s on 16 vCPUs (Intel Xeon).", "r²SCAN+rVV10 relaxation of a slab in our DFT code, 5 runs (36 to 72 atoms): 79 to 564 s each on 16 vCPUs (AMD EPYC, Intel Xeon).", "r²SCAN+rVV10 single point of a slab in our DFT code, 5 runs (36 to 72 atoms): 23 to 203 s each on 16 vCPUs (AMD EPYC)."]}